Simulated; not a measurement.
{"title": "Ordered monolayers of R–COOH (R = phenyl) on bare Nb(110)", "method": "Plane-wave PAW DFT in VASP 6.6.1, at 0 K with no vibrations. rev-vdW-DF2 relaxed the structures, and r²SCAN+rVV10, optB88-vdW and BEEF-vdW are single points on those. The three vdW-DFs use VASP's recommended PAW datasets at 500 eV, and r²SCAN+rVV10 harder ones at 600 eV. The single points have real-space projectors, a dipole correction and on a metal a finer mesh of k-points than the relaxations. Smearing is Gaussian, of 0.15 eV on a metal and otherwise 0.03, and energies are extrapolated to none. At each density, rigid molecules with extended chains were packed from random starts, the learned potential PET-MAD-S with D3 relaxed and varied the best of those, and DFT relaxed the lowest few. The free molecule is the lowest of up to four conformers, with its chain extended. A second search on the potential began from the lowest arrangements of the heads and their protons that it had found with ethyl tails. A further search started with a ring lying flat on the face, and kept only layers whose every molecule is bound to it.", "known_errors": "This kind of calculation missed our marks against measured monolayers, each of which was compared at its measured density, or else at the one with the lowest energy per molecule. For 33 layers the change of work function was off by 0.5 to 0.6 eV (69 to 87%, by the functional), mostly too negative, which is about as poor as guessing one value. Only 8 of those were measured from a clean face, and there rev-vdW-DF2 was off by 0.4 eV (56%). The tilts of 22 were off by 23° (109%), mostly too large. The thicknesses of 13 were off by 18%, and the densities of 18 by 19%, both mostly too small. The energies are unchecked. A second, harder search of 55 random layers found a packing over 0.1 eV lower for 3 of them, by up to 0.3 eV (16%). It moved their changes of work function, which depend strongly on the packing, by about 0.14 eV (12%) on average, and by up to 1.6 eV. Finer k-points moved 16 layers' energies by at most 0.02 eV (0.3% on average). The layer is a perfect crystal with at most three molecules in its cell, on a flat face. So small a cell can space the heads unevenly, which overstates a layer's crowding. A real layer has disordered chains, domains and pinholes, and may rebuild the face, as thiolates do on Cu, Ag and Au by binding adatoms. The search started from the stated form of the head, with acidic protons free to move, so another form may be lower. No barrier to forming the layer, or to its falling apart, was calculated. The energies leave out the entropy that a gas loses on binding, and any solvent, so they don't by themselves say which density forms. ", "face": {"name": "bare Nb(110)", "made": "The slab was cut from the bulk crystal, with 4 atomic layers. The lowest 2 are held at the bulk's places. It keeps the lattice constants of r²SCAN+rVV10, and was relaxed again in each layer's own cell."}, "molecule": {"formula": "C₇H₆O₂", "smiles": "OC(=O)c1ccccc1", "R": "phenyl"}, "equation": "R–COOH → RCOO* + ½ H₂", "notation": "* marks what is on the face, and a negative energy is downhill from the clean face and the gas. A tilt is from the face's normal, and the thickness runs from the clean face's highest atom to each molecule's highest, both other than H, and is averaged over the cell's molecules. The change of work function is that of the vacuum level over the face, against that under the slab.", "layers": [{"molecules_per_nm²": 5.21, "area_per_molecule_Å²": 19.2, "molecules_in_the_cell": 2, "k_points": "5×9", "energy_of_the_equation_per_molecule_eV": {"rev-vdW-DF2": -3.01, "r²SCAN+rVV10": -3.36, "optB88-vdW": -3.17, "BEEF-vdW": -2.16}, "energy_per_area_in_rev-vdW-DF2_eV_per_nm²": -15.7, "change_of_work_function_eV": {"rev-vdW-DF2": -1.06, "r²SCAN+rVV10": -1.16, "optB88-vdW": -0.99, "BEEF-vdW": -0.92}, "work_function_of_the_clean_slab_eV": {"rev-vdW-DF2": 4.7, "r²SCAN+rVV10": 4.68, "optB88-vdW": 4.7, "BEEF-vdW": 4.68}, "tilt_of_each_tail_degrees": [14, 14], "thickness_Å": 6.1, "each_molecule's_bonds_to_the_face_Å": ["O–Nb 2.09, O–Nb 2.17, O–Nb 2.21, O–Nb 2.23, O–Nb 2.33, C–Nb 2.35, C–Nb 2.46, C–Nb 2.77", "O–Nb 2.12, O–Nb 2.18, O–Nb 2.19, O–Nb 2.23, O–Nb 2.27, C–Nb 2.39, C–Nb 2.48, O–Nb 2.59, C–Nb 2.66"], "packings_relaxed_with_the_potential": 236, "DFT's_other_packings_above_it_eV_per_molecule": [0.0, 0.0, 0.03, 0.15], "notes_on_the_results": {"doubts": ["A carboxylate has bent over, and binds through its carbon too, with two single C–O bonds. Its dipole is unlike the upright form's."]}}, {"molecules_per_nm²": 4.34, "area_per_molecule_Å²": 23.0, "molecules_in_the_cell": 2, "k_points": "4×9", "energy_of_the_equation_per_molecule_eV": {"rev-vdW-DF2": -3.42, "r²SCAN+rVV10": -3.74, "optB88-vdW": -3.58, "BEEF-vdW": -2.79}, "energy_per_area_in_rev-vdW-DF2_eV_per_nm²": -14.9, "change_of_work_function_eV": {"rev-vdW-DF2": -1.18, "r²SCAN+rVV10": -1.31, "optB88-vdW": -1.11, "BEEF-vdW": -1.03}, "work_function_of_the_clean_slab_eV": {"rev-vdW-DF2": 4.7, "r²SCAN+rVV10": 4.67, "optB88-vdW": 4.7, "BEEF-vdW": 4.67}, "tilt_of_each_tail_degrees": [16, 18], "thickness_Å": 6.0, "each_molecule's_bonds_to_the_face_Å": ["O–Nb 2.12, O–Nb 2.19, O–Nb 2.19, O–Nb 2.20, O–Nb 2.26, C–Nb 2.39, C–Nb 2.39, C–Nb 2.71", "O–Nb 2.14, O–Nb 2.18, O–Nb 2.18, O–Nb 2.22, O–Nb 2.29, C–Nb 2.40, C–Nb 2.45, C–Nb 2.70"], "packings_relaxed_with_the_potential": 238, "DFT's_other_packings_above_it_eV_per_molecule": [0.05, 0.06, 0.11], "notes_on_the_results": {"doubts": ["A carboxylate has bent over, and binds through its carbon too, with two single C–O bonds. Its dipole is unlike the upright form's."]}}, {"molecules_per_nm²": 3.72, "area_per_molecule_Å²": 26.9, "molecules_in_the_cell": 2, "k_points": "4×8", "energy_of_the_equation_per_molecule_eV": {"rev-vdW-DF2": -3.43, "r²SCAN+rVV10": -3.76, "optB88-vdW": -3.57, "BEEF-vdW": -2.75}, "energy_per_area_in_rev-vdW-DF2_eV_per_nm²": -12.8, "change_of_work_function_eV": {"rev-vdW-DF2": -1.13, "r²SCAN+rVV10": -1.27, "optB88-vdW": -1.08, "BEEF-vdW": -0.99}, "work_function_of_the_clean_slab_eV": {"rev-vdW-DF2": 4.69, "r²SCAN+rVV10": 4.67, "optB88-vdW": 4.7, "BEEF-vdW": 4.67}, "tilt_of_each_tail_degrees": [52, 18], "thickness_Å": 5.3, "each_molecule's_bonds_to_the_face_Å": ["O–Nb 2.14, O–Nb 2.15, O–Nb 2.28, O–Nb 2.29, O–Nb 2.32, C–Nb 2.34, C–Nb 2.45, C–Nb 2.68", "O–Nb 2.12, O–Nb 2.20, O–Nb 2.22, O–Nb 2.23, O–Nb 2.26, C–Nb 2.39, C–Nb 2.40, C–Nb 2.73"], "packings_relaxed_with_the_potential": 237, "DFT's_other_packings_above_it_eV_per_molecule": [0.0, 0.01, 0.02, 0.05], "notes_on_the_results": {"doubts": ["A carboxylate has bent over, and binds through its carbon too, with two single C–O bonds. Its dipole is unlike the upright form's."]}}], "between_the_densities": {"molecules_per_nm²_with_the_lowest_energy_per_molecule": {"rev-vdW-DF2": 3.72, "r²SCAN+rVV10": 3.72, "optB88-vdW": 4.34, "BEEF-vdW": 4.34}, "one_density_is_within_0.05_eV_of_the_lowest_in_every_method": true, "energy_of_each_added_molecule_eV": {"from 3.72 to 4.34 per nm²": {"rev-vdW-DF2": -3.4, "r²SCAN+rVV10": -3.6, "optB88-vdW": -3.6, "BEEF-vdW": -3.0}, "from 4.34 to 5.21 per nm²": {"rev-vdW-DF2": -1.0, "r²SCAN+rVV10": -1.5, "optB88-vdW": -1.1, "BEEF-vdW": 1.0}}, "note": "An added molecule's energy is a small difference between two layers, which magnifies their errors several times."}, "structure_of_one_layer": {"molecules_per_nm²": 4.34, "cell_Å": [[5.705, 8.069, 0.0], [-3.804, 2.69, 0.0], [0.0, 0.0, 30.0]], "atoms_Å": ["Nb 0.95 1.34 1.00 held", "Nb 1.90 2.69 3.33 held", "Nb 2.85 4.02 5.65", "Nb 3.77 5.36 7.96", "Nb 0.00 4.03 1.00 held", "Nb 0.95 5.38 3.33 held", "Nb 1.89 6.71 5.65", "Nb 2.74 8.00 8.00", "Nb 2.85 4.03 1.00 held", "Nb 3.80 5.38 3.33 held", "Nb 4.74 6.70 5.63", "Nb -0.06 -0.06 7.91", "Nb 1.90 6.72 1.00 held", "Nb 2.85 8.07 3.33 held", "Nb -1.91 1.33 5.66", "Nb -0.98 2.68 7.96", "Nb 4.75 6.72 1.00 held", "Nb 0.00 0.00 3.33 held", "Nb 0.94 1.33 5.65", "Nb 1.81 2.62 8.00", "Nb -1.90 1.34 1.00 held", "Nb -0.95 2.69 3.33 held", "Nb -0.01 4.01 5.62", "Nb 0.90 5.31 7.89", "O -4.66 3.90 9.50", "C -3.42 4.56 9.76", "O -2.41 3.61 9.33", "C -3.26 4.98 11.18", "C -3.02 4.00 12.16", "C -2.90 4.37 13.50", "C -3.00 5.71 13.87", "C -3.24 6.69 12.90", "C -3.37 6.32 11.56", "H -2.93 2.95 11.86", "H -2.70 3.60 14.25", "H -2.90 6.00 14.92", "H -3.33 7.74 13.18", "H -3.56 7.08 10.80", "O 0.06 6.55 9.48", "C 1.27 7.20 9.79", "O 2.34 6.33 9.35", "C 1.39 7.65 11.20", "C 2.63 8.08 11.71", "C 2.73 8.51 13.03", "C 1.61 8.51 13.86", "C 0.38 8.08 13.36", "C 0.27 7.65 12.04", "H 3.52 8.08 11.07", "H 3.71 8.84 13.41", "H 1.70 8.85 14.90", "H -0.51 8.08 14.00", "H -0.70 7.31 11.65"]}, "run_times": ["rev-vdW-DF2 relaxation of a molecule in VASP, with the learned potential PET-MAD-S choosing the steps (15 atoms): 346 s on 32 vCPUs (AMD EPYC).", "single points of a molecule in VASP, in rev-vdW-DF2, optB88-vdW, BEEF-vdW (15 atoms): 244 s on 32 vCPUs (AMD EPYC).", "single points of a molecule in VASP, in r²SCAN+rVV10 (15 atoms): 182 s on 32 vCPUs (AMD EPYC).", "rev-vdW-DF2 relaxation of a molecule in VASP, with the learned potential PET-MAD-S choosing the steps (2 atoms): 160 s on 8 vCPUs (AMD EPYC).", "single points of a molecule in VASP, in rev-vdW-DF2, optB88-vdW, BEEF-vdW (2 atoms): 206 s on 8 vCPUs (AMD EPYC).", "single points of a molecule in VASP, in r²SCAN+rVV10 (2 atoms): 183 s on 8 vCPUs (AMD EPYC).", "search over packings with the learned potential PET-MAD-S and D3, 21 runs (40 to 56 atoms): 190 to 480 s each on 32 vCPUs (AMD EPYC, Intel Xeon).", "rev-vdW-DF2 relaxation in VASP, with the learned potential PET-MAD-S choosing the steps, 14 runs (20 to 48 atoms): 669 to 2,775 s each on 16 vCPUs (AMD EPYC, Intel Xeon).", "single points in VASP, in rev-vdW-DF2, optB88-vdW, BEEF-vdW, 8 runs (20 to 48 atoms): 2,380 to 23,237 s each on 16 vCPUs (AMD EPYC, Intel Xeon).", "single points in VASP, in r²SCAN+rVV10, 6 runs (20 to 56 atoms): 1,671 to 4,026 s each on 32 vCPUs (AMD EPYC, Intel Xeon).", "single points in VASP, in rev-vdW-DF2, with spin (48 atoms): 1,275 s on 16 vCPUs (AMD EPYC).", "rev-vdW-DF2 relaxation in VASP, with the learned potential PET-MAD-S choosing the steps, 9 runs (52 to 56 atoms): 791 to 3,080 s each on 32 vCPUs (AMD EPYC, Intel Xeon).", "single points in VASP, in rev-vdW-DF2, optB88-vdW, BEEF-vdW, 4 runs (52 to 56 atoms): 2,220 to 2,939 s each on 32 vCPUs (AMD EPYC, Intel Xeon).", "single points in VASP, in rev-vdW-DF2, with spin, 2 runs (52 to 56 atoms): 1,087 to 1,288 s each on 32 vCPUs (AMD EPYC)."]}